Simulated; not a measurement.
{"series": "Ordered monolayers: R = butyl; bare Mo(110); 4.77 molecules per nm²", "what_changes": "the head", "about": "These values are gathered from the members' own records, and the series may have further members that aren't given here. A pair of members is compared in the methods that have both. The methods disagree on it if two put it in opposite orders, each by more than any stated margin, and it's otherwise too close to tell if one is within that margin. Signs are counted likewise. A percentage is null where the mean size is within the margin. Agreement between methods doesn't show that they're right.", "quantities": [{"quantity": "the energy of the equation, per molecule, in eV", "methods_and_checks": ["Plane-wave PAW DFT in VASP 6.6.1, at 0 K with no vibrations. rev-vdW-DF2 relaxed the structures, and r²SCAN+rVV10, optB88-vdW and BEEF-vdW are single points on those. These calculations missed our marks against measured monolayers, as their changes of work function are off by 69 to 87%, mostly too negative, and their energies are unchecked. A second, harder search of 55 random layers found a packing over 0.1 eV lower for 3 of them, by up to 0.3 eV (16%). It moved their changes of work function, which depend strongly on the packing, by about 0.14 eV (12%) on average, and by up to 1.6 eV."], "members": [{"member": "R–COOH → RCOO* + ½ H₂", "note": "A carboxylate has bent over, and binds through its carbon too, with two single C–O bonds. Its dipole is unlike the upright form's.", "rev-vdW-DF2": -2.55, "r²SCAN+rVV10": -2.7, "optB88-vdW": -2.71, "BEEF-vdW": -1.88}, {"member": "R–C≡CH → RCC* + ½ H₂", "rev-vdW-DF2": -3.61, "r²SCAN+rVV10": -3.88, "optB88-vdW": -3.56, "BEEF-vdW": -3.08}, {"member": "R–NH₂ → RNH₂*", "rev-vdW-DF2": -1.3, "r²SCAN+rVV10": -1.35, "optB88-vdW": -1.42, "BEEF-vdW": -0.92}, {"member": "R–OH → RO* + ½ H₂", "rev-vdW-DF2": -1.88, "r²SCAN+rVV10": -1.97, "optB88-vdW": -2.04, "BEEF-vdW": -1.52}, {"member": "R–PO(OH)₂ → RPO₃* + H₂", "rev-vdW-DF2": -3.43, "r²SCAN+rVV10": -3.61, "optB88-vdW": -3.69, "BEEF-vdW": -2.91}, {"member": "R–PO(OH)₂ → RPO₃H* + ½ H₂", "rev-vdW-DF2": -3.1, "r²SCAN+rVV10": -3.34, "optB88-vdW": -3.33, "BEEF-vdW": -2.49}, {"member": "R–SH → RS* + ½ H₂", "rev-vdW-DF2": -2.7, "r²SCAN+rVV10": -2.88, "optB88-vdW": -2.76, "BEEF-vdW": -2.33}, {"member": "R–SO₃H → RSO₃* + ½ H₂", "rev-vdW-DF2": -2.76, "r²SCAN+rVV10": -3.02, "optB88-vdW": -3.0, "BEEF-vdW": -2.29}], "agreement": {"margin": 0.1, "all methods": {"on_each_member's_sign": {"agree": 8, "disagree": 0}, "on_each_pair's_order": {"agree": 25, "disagree": 1, "too_close_to_tell": 2}}, "r²SCAN+rVV10 against rev-vdW-DF2": {"on_each_member's_sign": {"agree": 8, "disagree": 0}, "on_each_pair's_order": {"agree": 27, "disagree": 0, "too_close_to_tell": 1}, "mean_difference": -0.177, "mean_absolute_difference_as_percent_of_the_mean_size": 6.7, "mean_absolute_difference_in_changes_between_members_as_percent_of_their_mean_size": 10.4}, "optB88-vdW against rev-vdW-DF2": {"on_each_member's_sign": {"agree": 8, "disagree": 0}, "on_each_pair's_order": {"agree": 25, "disagree": 1, "too_close_to_tell": 2}, "mean_difference": -0.147, "mean_absolute_difference_as_percent_of_the_mean_size": 6.0, "mean_absolute_difference_in_changes_between_members_as_percent_of_their_mean_size": 13.3}, "BEEF-vdW against rev-vdW-DF2": {"on_each_member's_sign": {"agree": 8, "disagree": 0}, "on_each_pair's_order": {"agree": 27, "disagree": 0, "too_close_to_tell": 1}, "mean_difference": 0.489, "mean_absolute_difference_as_percent_of_the_mean_size": 18.3, "mean_absolute_difference_in_changes_between_members_as_percent_of_their_mean_size": 15.1}}}, {"quantity": "the change of work function, in eV", "methods_and_checks": ["Plane-wave PAW DFT in VASP 6.6.1, at 0 K with no vibrations. rev-vdW-DF2 relaxed the structures, and r²SCAN+rVV10, optB88-vdW and BEEF-vdW are single points on those. These calculations missed our marks against measured monolayers, as their changes of work function are off by 69 to 87%, mostly too negative, and their energies are unchecked. A second, harder search of 55 random layers found a packing over 0.1 eV lower for 3 of them, by up to 0.3 eV (16%). It moved their changes of work function, which depend strongly on the packing, by about 0.14 eV (12%) on average, and by up to 1.6 eV."], "members": [{"member": "R–COOH → RCOO* + ½ H₂", "note": "A carboxylate has bent over, and binds through its carbon too, with two single C–O bonds. Its dipole is unlike the upright form's.", "rev-vdW-DF2": -0.91, "r²SCAN+rVV10": -0.94, "optB88-vdW": -0.84, "BEEF-vdW": -0.73}, {"member": "R–C≡CH → RCC* + ½ H₂", "rev-vdW-DF2": -0.9, "r²SCAN+rVV10": -0.92, "optB88-vdW": -0.85, "BEEF-vdW": -0.75}, {"member": "R–NH₂ → RNH₂*", "rev-vdW-DF2": -2.64, "r²SCAN+rVV10": -2.76, "optB88-vdW": -2.64, "BEEF-vdW": -2.57}, {"member": "R–OH → RO* + ½ H₂", "rev-vdW-DF2": -2.12, "r²SCAN+rVV10": -2.19, "optB88-vdW": -2.09, "BEEF-vdW": -2.01}, {"member": "R–PO(OH)₂ → RPO₃* + H₂", "rev-vdW-DF2": -1.33, "r²SCAN+rVV10": -1.3, "optB88-vdW": -1.27, "BEEF-vdW": -1.12}, {"member": "R–PO(OH)₂ → RPO₃H* + ½ H₂", "rev-vdW-DF2": -2.77, "r²SCAN+rVV10": -2.84, "optB88-vdW": -2.73, "BEEF-vdW": -2.59}, {"member": "R–SH → RS* + ½ H₂", "rev-vdW-DF2": -2.06, "r²SCAN+rVV10": -2.13, "optB88-vdW": -2.01, "BEEF-vdW": -1.89}, {"member": "R–SO₃H → RSO₃* + ½ H₂", "rev-vdW-DF2": -3.09, "r²SCAN+rVV10": -3.18, "optB88-vdW": -3.06, "BEEF-vdW": -2.91}], "agreement": {"margin": 0.3, "all methods": {"on_each_member's_sign": {"agree": 8, "disagree": 0}, "on_each_pair's_order": {"agree": 25, "disagree": 0, "too_close_to_tell": 3}}, "r²SCAN+rVV10 against rev-vdW-DF2": {"on_each_member's_sign": {"agree": 8, "disagree": 0}, "on_each_pair's_order": {"agree": 25, "disagree": 0, "too_close_to_tell": 3}, "mean_difference": -0.055, "mean_absolute_difference_as_percent_of_the_mean_size": 3.2, "mean_absolute_difference_in_changes_between_members_as_percent_of_their_mean_size": 5.3}, "optB88-vdW against rev-vdW-DF2": {"on_each_member's_sign": {"agree": 8, "disagree": 0}, "on_each_pair's_order": {"agree": 25, "disagree": 0, "too_close_to_tell": 3}, "mean_difference": 0.0413, "mean_absolute_difference_as_percent_of_the_mean_size": 2.1, "mean_absolute_difference_in_changes_between_members_as_percent_of_their_mean_size": 2.5}, "BEEF-vdW against rev-vdW-DF2": {"on_each_member's_sign": {"agree": 8, "disagree": 0}, "on_each_pair's_order": {"agree": 25, "disagree": 0, "too_close_to_tell": 3}, "mean_difference": 0.156, "mean_absolute_difference_as_percent_of_the_mean_size": 7.9, "mean_absolute_difference_in_changes_between_members_as_percent_of_their_mean_size": 5.0}}}]}